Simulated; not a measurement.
{"property": "nucleation of a metal on a surface: a small cluster, flat against heaped", "metal": "Al", "atoms": 6, "substrate": "monolayer WSe₂", "series": ["Al clusters on monolayer WSe₂, by the number of atoms", "Clusters of 6 atoms on monolayer WSe₂, by the metal", "Clusters of 6 Al atoms, by the substrate"], "slab": "It's one free-standing layer. Its cell has 48 atoms.", "method": "Plane-wave PAW DFT, with a dipole correction, a 2×2 k-mesh and 0.03 eV of Gaussian smearing, from which the energies are extrapolated to none. r²SCAN+rVV10 (cutoff 450 eV) chose the structures. PBEsol (420 eV) and rev-vdW-DF2 (420 eV) relaxed those again wherever they give a value, with no wider search. Each of these has its own lattice constant. HSE06+D3(BJ) (420 eV) gives single points on r²SCAN+rVV10's structures. In the DFT code each final energy had a search for lower electronic states with collinear spins, which doesn't try every magnetic order. There is no spin–orbit, zero-point or thermal term, and no vibrations were calculated. The free atom is in each method's lowest state, which needn't be the real atom's.", "search": "The learned potentials PET-MAD-S v1.6.0 and PET-OMat-S v1.0.0 (with D3) and a third one relaxed 490 random, grown and altered starts, and any that split or came within 4.3 Å of its periodic image was dropped. r²SCAN+rVV10 at 450 eV on a 1×1 k-mesh shifted off Γ began to relax 22 of their low structures, and went on with 6, of which 3 had the full settings. A potential also chose some of the relaxations' steps, but every structure here ends on DFT's own forces (at most 0.06 eV/Å, or 0.08 in the other relaxed methods).", "definitions": "A cluster is heaped if an atom sits on top of others, or stands over 1.2 Å above one and clearly further from the slab, so an upright one counts. Any other is called flat, and can be tilted, puckered or even three-dimensional. Either may be a saddle. One under which a bond of the slab has parted counts apart, as reacted. Reactions, alloying and defects weren't searched for. But for their difference, the energies are of the lower of flat and heaped, and a positive binding is a gain.", "known_errors": "This method missed our own marks against measurements. In r²SCAN+rVV10, dimers' binding on metals had a median error of 47% (0.09 eV; always guessing the measured median gives 34%), too strong in 6 of 14, with the right sign in 10 of 11 changes over 0.1 eV. Lone atoms' binding, nearly all on metals, had a median error of 26% (0.53 eV; always guessing the measured median gives 15%), too strong in 21 of 26, with the right sign in 48 of 62 changes over 0.1 eV. Whether the flat cluster of six is the lower gave the observed wetting in 50 of 59 pairs, and wrongly said 'wets' in 9 and 'does not wet' in 0, while guessing that metals alone are wetted gets 50. No nitride, silica or passivated face was among these. A search of twice the effort from another seed, on 25 random pairs of this sort, ended over 0.1 eV lower for 8 of 129 structures and as much higher for 1 (by at most 1.2 eV, or 11% of that one's binding against free atoms). It found 6 forms that the first hadn't, and missed 3. With a denser mesh (and a metal one layer thicker) or a wider sheet, the binding per atom of 12 clusters of four against free atoms moved by at most 0.09 eV (2%). Heaped less flat moved by at most 0.11 eV (10% of its mean size), but for one case whose new search missed the lowest heap, by 2.0 eV.", "doubts": ["Some of these results are doubtful; see the notes after them."], "note": "Its flat form's atoms differ in height by 0.9 Å, so that form isn't a level layer.", "energies_eV": {"heaped less flat, for the whole cluster (positive if flat is lower)": {"r²SCAN+rVV10": -0.97, "PBEsol": -1.01, "rev-vdW-DF2": -0.81, "HSE06+D3(BJ)": -0.7}, "binding per atom, against lone adatoms": {"r²SCAN+rVV10": 1.32, "PBEsol": 1.22, "rev-vdW-DF2": 1.08, "HSE06+D3(BJ)": 1.17}, "binding of the last atom, against a lone adatom": {"r²SCAN+rVV10": 2.38, "PBEsol": 2.3, "rev-vdW-DF2": 1.93}, "energy per atom over the bulk metal": {"r²SCAN+rVV10": 1.42, "PBEsol": 1.34, "rev-vdW-DF2": 1.2}, "binding per atom, against free atoms": {"r²SCAN+rVV10": 2.32, "PBEsol": 2.47, "rev-vdW-DF2": 2.15, "HSE06+D3(BJ)": 2.35}, "binding against two clusters, of 4 and 2 atoms": {"r²SCAN+rVV10": 3.02, "PBEsol": 3.08, "rev-vdW-DF2": 2.45, "HSE06+D3(BJ)": 2.53}, "binding against two clusters, of 3 and 3 atoms": {"r²SCAN+rVV10": 3.56, "PBEsol": 3.78, "rev-vdW-DF2": 3.15}}, "agreement_on_the_sign": {"heaped less flat, for the whole cluster (positive if flat is lower)": "all 4 methods agree", "binding per atom, against lone adatoms": "all 4 methods agree"}, "structures_in_r²SCAN+rVV10": {"surface_cell_ang": [[13.2, 0.0], [6.6, 11.43]], "flat": {"shape": "planar", "raised_atoms": 0, "distances_between_neighbours_ang": [2.55, 2.57, 2.58, 2.65, 2.71, 2.75, 2.79, 2.79, 2.81], "each_atom's_nearest_in_the_slab_ang": ["Se 3.35", "Se 2.85", "Se 3.87", "Se 2.59", "Se 2.60", "Se 2.68"], "heights_over_the_clean_slab's_highest_atom_but_H_ang": [3.07, 2.67, 3.41, 2.5, 2.48, 2.67], "largest_move_of_a_slab_atom_but_H_ang": 0.06, "atoms'_Hirshfeld_moments_muB": [0.3, 0.3, 0.6, 0.0, 0.2, 0.1], "moment_of_the_cell_muB": 2.0, "highest_filled_and_lowest_empty_level_on_the_mesh_from_the_vacuum_eV": [-4.4, -4.03], "binding_within_the_cluster_lifted_off_and_frozen_eV": 11.28, "binding_of_that_frozen_cluster_to_the_slab_eV": 1.67, "distance_to_its_periodic_image_ang": 6.9, "atoms_from_its_middle_ang": ["Al -0.18 -2.26 0.27", "Al 1.43 -0.02 -0.13", "Al 2.34 -2.39 0.61", "Al 0.23 2.26 -0.30", "Al -1.36 -0.05 -0.32", "Al -2.47 2.46 -0.13"], "nearest_slab_atoms_ang": ["Se 0.71 2.39 -2.85", "Se -0.95 -0.44 -2.85", "Se -2.55 2.39 -2.80", "Se 2.35 -0.43 -2.80", "Se 0.72 -3.30 -2.78"]}, "heaped": {"shape": "three-dimensional", "raised_atoms": 3, "distances_between_neighbours_ang": [2.55, 2.55, 2.55, 2.56, 2.56, 2.57, 2.78, 2.78, 2.79, 2.92, 2.92, 2.93], "each_atom's_nearest_in_the_slab_ang": ["Se 4.58", "Se 2.89, Se 2.92", "Se 4.58", "Se 2.88, Se 2.92", "Se 2.87, Se 2.92", "Se 4.58"], "heights_over_the_clean_slab's_highest_atom_but_H_ang": [4.37, 2.42, 4.37, 2.41, 2.41, 4.37], "largest_move_of_a_slab_atom_but_H_ang": 0.08, "bader_charge_e": 0.77, "atoms'_Hirshfeld_moments_muB": [0.0, 0.0, 0.0, 0.0, 0.0, 0.0], "moment_of_the_cell_muB": 0.0, "highest_filled_and_lowest_empty_level_on_the_mesh_from_the_vacuum_eV": [-4.91, -3.92], "binding_within_the_cluster_lifted_off_and_frozen_eV": 12.47, "binding_of_that_frozen_cluster_to_the_slab_eV": 1.45, "distance_to_its_periodic_image_ang": 10.1, "atoms_from_its_middle_ang": ["Al 0.97 -1.28 0.98", "Al -0.65 -1.56 -0.97", "Al -1.60 -0.19 0.98", "Al 1.67 0.22 -0.98", "Al -1.02 1.34 -0.98", "Al 0.63 1.48 0.98"], "nearest_slab_atoms_ang": ["Se 0.00 0.00 -3.31", "Se 3.30 0.00 -3.39", "Se -1.66 -2.85 -3.39", "Se -1.65 2.86 -3.39"]}}, "states_in_HSE06+D3(BJ)": {"flat": {"moment_of_the_cell_muB": 2.0, "highest_filled_and_lowest_empty_level_on_the_mesh_from_the_vacuum_eV": [-4.42, -3.85]}, "heaped": {"moment_of_the_cell_muB": 0.0, "highest_filled_and_lowest_empty_level_on_the_mesh_from_the_vacuum_eV": [-5.0, -3.73]}, "clean slab": {"band_edges_from_the_vacuum_on_a_3x3_mesh_through_Gamma_eV": [-5.48, -3.44]}, "D3's_part_of_heaped_less_flat_which_can_jump_with_coordination_eV": 0.44}, "lone_adatom": {"binding_against_the_free_atom_eV": {"r²SCAN+rVV10": 1.0, "PBEsol": 1.24, "rev-vdW-DF2": 1.07, "HSE06+D3(BJ)": 1.18}, "in_r²SCAN+rVV10": {"each_atom's_nearest_in_the_slab_ang": ["Se 2.66, Se 2.68, Se 3.05"], "heights_over_the_clean_slab's_highest_atom_but_H_ang": [2.01], "largest_move_of_a_slab_atom_but_H_ang": 0.05, "bader_charge_e": 0.71, "atoms'_Hirshfeld_moments_muB": [0.2], "moment_of_the_cell_muB": 1.0, "highest_filled_and_lowest_empty_level_on_the_mesh_from_the_vacuum_eV": [-3.65, -3.43]}}, "free_atom's_unpaired_electrons": {"r²SCAN+rVV10": 1.0, "PBEsol": 1.0, "rev-vdW-DF2": 1.0, "HSE06+D3(BJ)": 1.0}, "bulk_metal_cohesive_energy_eV": {"r²SCAN+rVV10": 3.74, "PBEsol": 3.81, "rev-vdW-DF2": 3.35}, "clean_slab_in_r²SCAN+rVV10": {"band_edges_from_the_vacuum_on_a_3x3_mesh_through_Gamma_eV": [-5.35, -3.64]}, "other_runs": "Those of the lone adatom, the clean slab and the other references are in this pair's record of two atoms, and each smaller cluster's in its own.", "notes_on_the_results": {"doubts": ["The program questioned the state or energy of the lone adatom in r²SCAN+rVV10 (unconfirmed_state), the lone adatom in HSE06+D3(BJ) (dispersion_reference_change, unconfirmed_state), the heaped cluster of 5 in r²SCAN+rVV10 (unconfirmed_state) and the flat cluster in rev-vdW-DF2 (unconfirmed_state)."]}, "run_times": ["relaxations with a learned potential, and not DFT, 5 runs (54 atoms): 1 to 23 s each on one shared H100.", "search for a cluster's structures on the learned potential PET-MAD-S v1.6.0 (54 atoms): 397 s on 8 vCPUs (AMD EPYC).", "search for a cluster's structures on the learned potential PET-OMat-S v1.0.0 (54 atoms): 286 s on 8 vCPUs (AMD EPYC).", "r²SCAN+rVV10 points of a first look at a cluster, in the DFT code, 10 runs (54 atoms): 81 to 256 s each on 8 vCPUs (AMD EPYC, Intel Xeon).", "r²SCAN+rVV10 points of a first look at a cluster (first steps chosen on PET-MAD-S v1.6.0, corrected to them), in the DFT code, 7 runs (54 atoms): 108 to 318 s each on 8 vCPUs (AMD EPYC, Intel Xeon).", "r²SCAN+rVV10 points of a first look at a cluster (first steps chosen on PET-OMat-S v1.0.0, corrected to them), in the DFT code, 5 runs (54 atoms): 123 to 347 s each on 8 vCPUs (AMD EPYC, Intel Xeon).", "r²SCAN+rVV10 points that relax a cluster (first steps chosen on PET-MAD-S v1.6.0, corrected to them), in the DFT code, 2 runs (54 atoms): 155 to 377 s each on 8 vCPUs (AMD EPYC).", "r²SCAN+rVV10 points that relax a cluster, in the DFT code, 4 runs (54 atoms): 37 to 471 s each on 8 vCPUs (AMD EPYC).", "r²SCAN+rVV10 points that relax a cluster, with the search for lower states, in the DFT code, 2 runs (54 atoms): 375 to 434 s each on 16 vCPUs (AMD EPYC, Intel Xeon).", "r²SCAN+rVV10 points that relax a cluster, with the search for lower states (first steps chosen on PET-MAD-S v1.6.0, corrected to them), in the DFT code (54 atoms): 1,156 s on 16 vCPUs (AMD EPYC).", "PBEsol points that relax a cluster, with the search for lower states, in the DFT code, 2 runs (54 atoms): 147 to 438 s each on 16 vCPUs (AMD EPYC).", "rev-vdW-DF2 points that relax a cluster, with the search for lower states, in the DFT code, 2 runs (54 atoms): 192 to 1,808 s each on 16 vCPUs (Intel Xeon).", "HSE06+D3(BJ) single point of a cluster on its slab, with the search for lower states, in the DFT code, 2 runs (54 atoms): 968 to 1,331 s each on 32 vCPUs (AMD EPYC).", "r²SCAN+rVV10 single points of a cluster lifted off its slab, with the search for lower states, in the DFT code, 2 runs (6 atoms): 114 to 407 s each on 8 vCPUs (AMD EPYC, Intel Xeon)."]}